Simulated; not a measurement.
{"formula": "FrSrAsO4", "space_group": "P2_1/m", "property": "effective masses", "method": {"name": "r²SCAN without spin–orbit coupling or phonons, as the bare bands' conductivity masses, averaged over each edge's carriers at 300 K", "program": "The DFT code and BoltzTraP2 26.3.1"}, "notes": ["A carrier's mass is the harmonic mean over directions.", "The distance to the next band is the least at one k-point, among the states within 0.1 eV of the edge.", "A density-of-states mass gives the effective density of states at 300 K, and can lie under the conductivity mass where a band isn't parabolic.", "Values are capped at 50 mₑ. A heavier mass is only rough, and the interpolation's noise can make it far too light.", "Coordinates of k are in the reciprocal axes of the conventional cell.", "The remaining notes are on the crystal's structure and ground state.", "Nearly all the compounds of Fr from which the hull is built are copies of like elements' compounds, so a missing competing phase is likelier than usual.", "The gap in r²SCAN is typically 20 to 30% too narrow, by our tests."], "caution": "Some of these results are doubtful; see the notes after them.", "structure": {"cell": {"a": 6.103, "b": 6.054, "c": 8.145, "beta": 107.27}, "sites": [["Fr", "2e", 0.2043, 0.25, 0.4319], ["Sr", "2e", 0.277, 0.25, 0.9539], ["As", "2e", 0.7342, 0.25, 0.8421], ["O", "2e", 0.8977, 0.25, 0.7069], ["O", "2e", 0.912, 0.25, 0.0465], ["O", "4f", 0.4446, 0.5283, 0.1848]], "relaxed_in": "r²SCAN", "starting_structure": "a guess, made by putting other elements into another crystal's structure, with its cell estimated from like compounds, by learned potentials and a fit to DFT's volumes"}, "values": {"electron_mass_mₑ": 0.42, "electron_masses_by_direction_mₑ": {"at 13° from [101]": 0.4, "across that direction": 0.42}, "electron_density_of_states_mass_mₑ": 0.41, "effective_density_of_conduction_states_at_300_K_per_cm3": 6.6e+18, "conduction_bottom_at": "Γ", "distance_to_the_next_conduction_band_eV": 1.89, "hole_mass_mₑ": 13, "hole_masses_by_direction_mₑ": {"along b": 6.8, "at 7° from a": 13, "at 7° from the normal to the ab plane": "over 50"}, "hole_density_of_states_mass_mₑ": 11, "effective_density_of_valence_states_at_300_K_per_cm3": 9.4e+20, "valence_top_at": "zone-boundary point k = (0, 0, 0.5)", "distance_to_the_next_valence_band_eV": 0.0}, "ground_state": {"method": "r²SCAN", "program": "dft", "energy_above_hull_meV_per_atom": 16, "magnetic_order": "none"}, "notes_on_the_results": {"notes": ["The valence band comes within 0.02 eV of its top at Γ too.", "Holes, whose edge lies at the zone-boundary point k = (0, 0, 0.5): 6.85 mₑ along b, 13.0 at 7° from a and 59 at 7° from the normal to the ab plane, with a harmonic mean of 12.5. Their band comes within 0.02 eV of that edge at Γ, where the gap counts as direct. Their density-of-states mass, with all bands and valleys, is 11.2 mₑ. At the edge's own wavevector, the next band lies 0.20 eV lower. Among the states within 0.1 eV of the edge, that vertical distance falls to zero."], "on_the_method": {"known_error": "We have no test on bands as narrow as its holes', whose masses depend strongly on the functional, and whose real carriers often hop as small polarons, while in our tests the electrons' masses of 12 semiconductors were 8% off HSE06's."}}, "run_times": {"this_property": ["r²SCAN single point with band energies, 5 runs (14 atoms, 36 k-points): from 15 s (bands at 63 k-points) to 46 s (bands at 320 k-points) on 16 vCPUs (Intel Xeon), summing to 2.9 min.", "r²SCAN single point with band energies, 2 runs (14 atoms, 36 k-points): 22 s (bands at 5 k-points) and 22 s (bands at 1 k-point) on 4 vCPUs (Intel Xeon).", "BoltzTraP2, band interpolation and Boltzmann transport (14 atoms, 7 bands, 367 irreducible k-points): 16 s on 4 vCPUs (AMD EPYC).", "Together these used 50 vCPU-minutes."]}}